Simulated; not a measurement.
{"reaction": "SiH(CH3)3 + Si(CH3)3(N(CH3)2) → SiH(CH3)2(N(CH3)2) + Si(CH3)4", "what": "Exchange of ligands in the gas: CH3 on Si changes places with N(CH3)2 on the Si of Si(CH3)3(N(CH3)2).", "about": "One reaction of two uncharged molecules in the gas. The first is a precursor for atomic layer or chemical vapour deposition, a fragment of one or the product of its earlier exchanges, and the other a co-reactant, etchant, by-product or radical that it may meet. Such reactions run where doses overlap, and are only analogues of those on a surface. The reaction was listed by rule, so the same pair may react faster in another way, and its molecules may never have been made. Each is taken as a monomer, though some, such as BH3 and many of Al's, dimerise. Formulas show which atoms are joined, and no multiple bonds.", "method": {"program": "PySCF 2.15.1, in Gaussian basis sets with density fitting. Elements beyond Kr have scalar-relativistic core potentials, and lighter ones no relativity.", "search": "The learned potential OrbMol-v2 searched each molecule's shapes, conformers and spins. It sought the path from random guesses with the bonds half made, and by drawing the free molecules together, and followed each saddle down on both sides. Isomers of one complex are taken to interconvert freely.", "structures": "The lowest few forms of each molecule and the lowest path's saddles were relaxed in ωB97X-D3(BJ), in def2-TZVP with def2-SVP on C and H. So were that path's intermediates, and the reactants' complex and the deepest one where the potential binds them by over 34 kJ/mol, in one whole spin. That functional also gave the harmonic vibrations (by finite differences), the dipoles, the Mayer bond orders and the Hirshfeld charges, whose free atoms are spherical, spin-restricted Hartree–Fock ones.", "energies": "Single points on those structures in def2-TZVPD, with no counterpoise correction. ωB97M-V is the main method, and each molecule has the spin that is lowest in it. Open shells are unrestricted, and so is a singlet saddle, pair's complex or molecule with a partly filled d shell, where ωB97X-D3(BJ) finds that lower. Those states were tested for stability only in that functional, from which the others start. The d⁰ molecules of Cr, Ru and Os were tested too, unless a doubt says otherwise, but are taken as open shells only where all four functionals prefer that by 8 kJ/mol or more, since exact exchange favours it. Other singlet molecules are restricted and untested. r²SCAN has no exact exchange, and usually puts barriers too low. Spin–orbit coupling is left out, but for the levels of free O, OH and halogen atoms, which are from separate first-order PBE0 runs in our DFT code.", "CCSD(T)": "On restricted Hartree–Fock orbitals with a frozen core, in def2-TZVPP, plus MP2's change on going to def2-QZVPP. It isn't extrapolated to a complete basis. Transition metals' outer s and p shells, and the d shells of Ga to Br and In to I, are correlated in these valence bases with no counterpoise correction, which overbinds their saddles and complexes (by up to 26 kJ/mol, or 39%, in a few tests in MP2).", "thermal_terms": "Ideal gases at 1 bar, of rigid rotors with unscaled harmonic vibrations, each in one conformer. The entropy of modes under about 100 cm⁻¹ is damped by Grimme's formula. All the methods share these terms.", "rates": "Transition-state theory from the free reactants over each saddle, with Eckart's tunnelling. That is in series with their meeting, as hard spheres 5 Å across, and with the products' parting, by detailed balance with such a meeting (or for a single product, with its falling apart at kT/h). They're forward rates, in the limit of high pressure, with any complex in a steady state. An error of 10 kJ/mol changes one eightfold at 300 °C. The shared entropies' error can be tenfold too, and isn't in the spread."}, "known_errors": ["Against measurements on small molecules, ωB97M-V missed three of our five marks. Its reaction enthalpies are off by 7 kJ/mol on average (8%) in 27 cases with no transition metal, which passed, and by 20 (24%) in 14 with one, which missed. Its 16 rates of abstraction are off threefold on average, which passed. Its 12 other rates are off twentyfold, and their changes between like cases by 106%, which missed. The worst are its only two of transition metals: Ti(NMe2)4 with NH3 is ten million times too slow, for no known reason, and Fe(CO)4 with H2, which changes spin, 20,000 times too fast. Its 20 activation energies are off by 7 kJ/mol (42%), which missed. In that order CCSD(T), which lacks that Ti case, is off by 6%, 16%, elevenfold, eightfold and 21%. Four more cases have no calculated rate. Nearly all the rates are of silanes and germanes, and none is of Mo, W, Ru, Rh or Ir, nor of an exchange between centres, a silylation, an addition to an oxo or a transfer of O.", "In 47 random cases with a rate, most of them small, a separate search from other random starts gave one over ten times higher in 1 (2%), by 300,000 times, and over ten times lower in 2.", "DFT refines only the potential's lowest saddle for a stage, unless that fails. "], "molecules": {"SiH(CH3)3": {"spin": "singlet", "reacting_bonds": ["Si–C 1.87 Å, order 1.11"], "charges_e": ["Si +0.36"], "dipole_D": 0.64, "symmetry_number": 3}, "Si(CH3)3(N(CH3)2)": {"spin": "singlet", "reacting_bonds": ["Si–N 1.74 Å, order 1.07"], "charges_e": ["Si +0.41"], "dipole_D": 0.31, "symmetry_number": 1}, "SiH(CH3)2(N(CH3)2)": {"spin": "singlet", "reacting_bonds": ["Si–N 1.73 Å, order 1.09"], "charges_e": ["Si +0.39"], "dipole_D": 0.85, "symmetry_number": 1}, "Si(CH3)4": {"spin": "singlet", "reacting_bonds": ["Si–C 1.88 Å, order 1.12"], "charges_e": ["Si +0.39"], "dipole_D": 0.0, "symmetry_number": 12}}, "reaction_enthalpy_at_298_K_kJ_mol": {"ωB97M-V": 1.0, "PW6B95-D3(BJ)": 0.7, "PBE0-D3(BJ)": 0.5, "r²SCAN-D4": 0.8, "CCSD(T)": 1.1, "range": "0.6 kJ/mol, of values near zero", "signs": "too near zero to tell"}, "of_which_zero_point_kJ_mol": 0.0, "reaction_entropy_at_298_K_J_mol_K": -6.1, "ωB97M-V_reaction_free_energy_at_1_bar_kJ_mol": {"100 °C": 3.2, "200 °C": 3.8, "300 °C": 4.4, "400 °C": 5.0}, "paths": [{"whole_spin": "singlet", "tries": 128, "path": "The lowest found. A lower one may exist.", "stages": [{"imaginary_mode_cm-1": "258i", "enthalpy_over_the_free_reactants_at_298_K_kJ_mol": {"ωB97M-V": 221.1, "PW6B95-D3(BJ)": 217.9, "PBE0-D3(BJ)": 225.0, "r²SCAN-D4": 228.4, "range": "10.5 kJ/mol, 5% of their mean size", "signs": "agree"}, "of_which_zero_point_kJ_mol": 16.0, "entropy_at_298_K_J_mol_K": -228.0, "parting": ["Si–C 2.43 Å, order 0.37", "Si–N 1.90 Å, order 0.67"], "forming": ["Si–N 1.87 Å, order 0.75", "Si–C 2.28 Å, order 0.56"], "charge_on_the_first_reactants_atoms_e": -0.13, "structure_Å": "C 0.00 0.00 0.00; H -0.76 -0.19 -0.77; H 0.44 1.00 -0.16; H -0.50 0.03 0.98; Si 1.44 -1.21 0.04; H 2.39 -0.29 0.79; C 2.45 -1.47 -1.51; H 1.94 -2.01 -2.32; H 3.39 -1.98 -1.28; H 2.72 -0.46 -1.88; C -0.28 -2.78 -0.67; H -0.14 -2.18 -1.58; H -1.16 -2.37 -0.15; H -0.60 -3.75 -1.07; C 3.08 -2.54 1.83; H 3.18 -3.24 2.67; H 3.75 -2.86 1.02; H 3.36 -1.53 2.15; N 1.68 -2.53 1.34; C 0.78 -2.20 2.47; H -0.26 -2.19 2.12; H 0.88 -2.96 3.26; H 1.04 -1.21 2.88; Si 1.07 -4.15 0.57; C -0.57 -4.87 1.21; H -0.47 -5.17 2.26; H -0.75 -5.79 0.63; H -1.45 -4.23 1.10; C 2.15 -5.31 1.69; H 2.01 -5.15 2.78; H 1.82 -6.34 1.49; H 3.24 -5.29 1.49; C 1.90 -4.70 -1.04; H 1.47 -4.29 -1.97; H 1.84 -5.80 -1.08; H 2.97 -4.45 -1.01"}]}], "rates": {"°C": [100, 200, 300, 400], "log10_rate_constant_cm3_per_molecule_and_s": {"ωB97M-V": [-49.3, -42.5, -38.1, -35.0], "PW6B95-D3(BJ)": [-48.8, -42.2, -37.8, -34.8], "PBE0-D3(BJ)": [-49.8, -43.0, -38.5, -35.3], "r²SCAN-D4": [-50.3, -43.3, -38.8, -35.6], "range": [1.5, 1.1, 1.0, 0.8]}, "ωB97M-V_log10_chance_per_collision": [-39.8, -33.1, -28.7, -25.6], "ωB97M-V_limited_at_300_°C_by": "a saddle", "ωB97M-V_tunnelling_factor_at_the_highest_saddle": [1.0, 1.0, 1.0, 1.0]}, "run_times": ["search over shapes, conformers and spins, with the learned potential OrbMol-v2, 4 runs (14 to 22 atoms): 17 to 74 s each on 4 vCPUs (AMD EPYC, Intel Xeon).", "ωB97X-D3(BJ) relaxations and vibrations, and single points in four functionals, in PySCF (14 atoms): 213 s on 4 vCPUs (AMD EPYC).", "ωB97X-D3(BJ) relaxations and vibrations, and single points in four functionals, in PySCF, 3 runs (17 to 22 atoms): 282 to 660 s each on 8 vCPUs (AMD EPYC).", "search for a reaction's path, with the learned potential OrbMol-v2, 2 runs (36 atoms): 1,802 to 1,914 s each on 16 vCPUs (AMD EPYC).", "ωB97X-D3(BJ) saddle search and vibrations, and single points in four functionals, in PySCF (36 atoms): 5,948 s on 16 vCPUs (AMD EPYC).", "CCSD(T) in a triple-zeta basis, and MP2 in that and a quadruple-zeta one, in PySCF (14 atoms): 525 s on 8 vCPUs (Intel Xeon).", "CCSD(T) in a triple-zeta basis, and MP2 in that and a quadruple-zeta one, in PySCF (22 atoms): 2,165 s on 32 vCPUs (AMD EPYC).", "CCSD(T) in a triple-zeta basis, and MP2 in that and a quadruple-zeta one, in PySCF, 2 runs (17 to 19 atoms): 1,135 to 1,846 s each on 16 vCPUs (AMD EPYC, Intel Xeon)."]}